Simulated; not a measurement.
{"formula": "AcCrOSe2", "space_group": "C2/m", "property": "Bader charges", "method": {"name": "r²SCAN, with Bader's analysis of the density", "program": "our DFT code", "known_error": "In our tests on over 100 crystals, our DFT code's and VASP's mean charges of an element differed by 0.01 e in the median, and by about 0.3 e at most, in perchlorates, where our DFT code's match a calculation with all the electrons."}, "notes": ["Sites are numbered by element in the order of the structure's list, and are given only where an element's atoms differ by 0.05 e or more.", "A Bader charge is not an oxidation state: in a salt it's usually smaller, and in an alloy it also counts how the atoms share the space.", "Our own script averages the atoms' charges, and gives any maximum of the density on a bond between two like atoms of a non-metal or metalloid to those atoms.", "Electrons between the atoms, as in an electride, count as an atom's unless the density has a maximum there.", "The values leave out spin–orbit coupling.", "The remaining notes are on the crystal's structure and ground state.", "r²SCAN can give a metal moments that are too large, or that the real one lacks, and can choose the wrong order."], "caution": "The crystal's structure or ground state is in some doubt; see the notes after the results.", "structure": {"cell": {"a": 12.062, "b": 3.965, "c": 8.494, "beta": 90.6}, "sites": [["Cr", "2a", 0, 0, 0], ["Cr", "2d", 0, 0.5, 0.5], ["Ac", "4i", 0.2286, 0, 0.699], ["O", "4i", 0.3391, 0, 0.4459], ["Se", "4i", 0.0429, 0, 0.3037], ["Se", "4i", 0.3662, 0, 0.0274]], "relaxed_in": "r²SCAN", "starting_structure": "a guess, made by putting other elements into another crystal's structure, and relaxing or resizing it with learned potentials"}, "values": {"mean_charges_e": {"Cr": 1.37, "Ac": 2.14, "O": -1.39, "Se": -1.06}, "charges_of_unlike_sites_e": {"Cr1": 1.25, "Cr2": 1.49}, "mean_basin_volumes_Å3": {"Cr": 10.7, "Ac": 22.1, "O": 13.1, "Se": 27.8}}, "ground_state": {"method": "r²SCAN", "program": "our DFT code", "energy_above_hull_meV_per_atom": 0, "magnetic_order": "antiferromagnetic", "kind_of_order_is_decided_in_this_method": false}, "notes_on_the_results": {"notes": ["The remaining notes are on the crystal's structure and ground state.", "The magnetic order is undecided, since the lowest states are too close to rank with confidence.", "The ground state's bands, in r²SCAN, touch or overlap only slightly, and that functional can close a real gap."]}, "run_times": {"this_property": ["Our DFT code, r²SCAN single point with Bader charges (20 atoms, 216 k-points, spin-polarised): 2.3 min on 16 vCPUs (AMD EPYC)."]}}